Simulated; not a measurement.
{"formula": "Fr2LiAs", "space_group": "Cmcm", "property": "relaxed structure and formation energy", "method": {"name": "r²SCAN+rVV10", "program": "dft", "known_error": "On compounds with a large volume per atom in our tests, it missed measured formation enthalpies by 0.06 eV per atom and volumes by 1.7% on average."}, "notes": ["A learned potential took the relaxation's first steps, and DFT finished it. No distortion of lower symmetry was looked for, except any that an order of spins or orbitals brings, so the crystal may be unstable against one.", "The values with spin–orbit coupling rest on a further run, with no atom moved. All the others leave it out.", "The hull is built from a list of measured and predicted phases of these elements, in the same method. Most of those were relaxed by a learned potential and then loosely by DFT, which in a few left the potential's cell as it was.", "Our list of phases has no other structure of this formula, so none was compared.", "Nearly all the compounds of Fr from which the hull is built are copies of like elements' compounds, so a missing competing phase is likelier than usual.", "Francium has no stable isotope, so this crystal is radioactive."], "caution": "Some of these results are doubtful; see the notes after them.", "structure": {"cell": {"a": 11.496, "b": 8.042, "c": 6.626}, "sites": [["Fr", "8g", 0.1678, 0.354, 0.25], ["Li", "4a", 0, 0, 0], ["As", "4c", 0, 0.772, 0.25]], "relaxed_in": "r²SCAN+rVV10", "before_relaxation": {"source": "a guess, made by putting other elements into another crystal's structure, with its cell estimated from like compounds, by learned potentials and a fit to DFT's volumes", "space_group": "Cmcm", "cell": {"a": 11.426, "b": 8.41, "c": 6.623}, "sites": [["Fr", "8g", 0.1672, 0.3552, 0.25], ["Li", "4a", 0, 0, 0], ["As", "4c", 0, 0.7739, 0.25]]}}, "values": {"formation_energy_eV_per_atom": -0.543, "energy_above_hull_meV_per_atom": 0, "band_gap_eV": 0.78, "gap_is_direct": true, "least_direct_gap_eV": 0.78, "density_g_per_cm3": 5.72, "volume_Å3_per_atom": 38.29, "magnetic_order": "none", "formation_energy_with_spin_orbit_eV_per_atom": -0.55, "band_gap_with_spin_orbit_eV": 0.8, "least_direct_gap_with_spin_orbit_eV": 0.8, "dimensions_of_bonding": 3, "is_polar": false, "nearest_neighbours_Å": {"Li–As": 2.47, "Fr–Li": 3.82}, "neighbours": {"Fr": "4 Li (2 at 3.82 and 2 at 4.33 Å), 7 Fr at 3.86 to 4.44 Å and 4 As (2 at 3.88 and 2 at 3.97 Å)", "Li": "2 As at 2.47 Å (180° apart), 2 Li at 3.31 Å and 8 Fr (4 at 3.82 and 4 at 4.33 Å)", "As": "2 Li at 2.47 Å (84° apart) and 8 Fr (4 at 3.88 and 4 at 3.97 Å)"}, "lowest_mixture_of_other_formulas": [{"formula": "Fr3As", "space_group": "P6_3cm", "share_of_atoms": 0.5, "formation_energy_eV_per_atom": -0.389, "structure_is_by_analogy": true}, {"formula": "FrLi2As", "space_group": "Pmmn", "share_of_atoms": 0.5, "formation_energy_eV_per_atom": -0.69, "structure_is_by_analogy": true}], "energy_above_that_mixture_meV_per_atom": -3}, "notes_on_the_results": {"notes": ["The formation energy is relative to bcc Fr (a calculated form, as the solid has never been made), bcc Li and grey As.", "The relaxed crystal is itself among the listed phases, one built by analogy with a form of Cs₂LiAs.", "No moments survive from a start with parallel spins.", "The band gap is direct, at Γ.", "At its size, the gap in r²SCAN+rVV10 is typically 20 to 40% too narrow, by our tests, and can be under half the real one."]}, "run_times": {"relaxation_and_ground_state": ["The learned potential PET-MAD, first guess at the structure, which DFT may not use (8 atoms): 14 s on 4 vCPUs (Intel Xeon).", "r²SCAN+rVV10 single point, 2 runs (8 atoms, 36 k-points): 33 s and 80 s (spin-polarised) on 4 vCPUs (Intel Xeon).", "r²SCAN+rVV10 relaxation, 2 runs (8 atoms): 18 s (144 k-points, 2 steps) and 53 s (72 k-points, 10 steps) on 16 vCPUs (Intel Xeon).", "r²SCAN+rVV10 single point with band energies (8 atoms, 72 k-points, bands at 84 k-points): 15 s on 16 vCPUs (Intel Xeon).", "r²SCAN+rVV10 single point with band energies (8 atoms, 72 k-points, bands at 4 k-points): 34 s on 4 vCPUs (Intel Xeon).", "r²SCAN+rVV10+SOC single point with band energies (8 atoms, 36 k-points, bands at 10 k-points): 60 s on 16 vCPUs (Intel Xeon).", "Together these used 50 vCPU-minutes."]}}